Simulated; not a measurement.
{"property": "how strain changes a point defect's energies", "host": "rutile SnO2", "formula": "SnO2", "defect": "Sb on a site of Sn paired with a vacancy of Sn", "symbol": "Sb_Sn–v_Sn", "method": "Plane-wave PAW DFT, in a supercell of 120 sites with one k-point away from Γ, Gaussian smearing of 0.01 eV and no symmetry, at 0 K and without vibrations, dispersion or spin–orbit coupling. Each charge starts from its own lowest site, structure and spin, which a search of many sites, rebonded shapes and random moves had found in r²SCAN and HSE06, without strain and with an older build. HSE06 relaxed the atoms to 0.005 eV/Å without strain, and to 0.01 at each strain of the series. DD-r²SCAN and r²SCAN each moved the atoms again, without strain. Each method has its own lattice and elastic constants, and its cutoff's middle is 510 eV in HSE06, 570 eV in DD-r²SCAN and 570 eV in r²SCAN. DD-r²SCAN is a dielectric-dependent global hybrid on r²SCAN, whose 24.3% of exact exchange is the inverse of r²SCAN's optical permittivity. G₀W₀ gives only the slope of the host's gap, on r²SCAN's orbitals and lattice and among 4×4×4 k-points, and warned that its gap or screening isn't converged. Each relaxed cell was searched for lower electronic states, with an open shell's net spin held. A strained one starts from the unstrained structure and magnetic order, so another form may come lower under strain. Dipoles come from the stress less the perfect supercell's, averaged over the defect's own symmetry. Charged formation energies have Kumagai and Oba's correction, with r²SCAN's static permittivity and its slope in the strain. Their dipoles take the band edge's own slope, in place of the program's estimated offset.", "known_error": "Against measurements, and as a share of their mean size, HSE06 missed the volumes of 12 dopants in Si, Ge, GaAs and diamond by 20% on average, the pressure shifts of 16 levels in Si, Ge, GaAs and InP by 19%, and the traceless dipoles of 6 defects in Si and diamond by 26%, with every clear sign right. Most of those levels' shifts are largely the band's own. No other host was checked, and so no oxide or nitride.", "definitions": "Strain and stress are positive in tension. The conventional cell's a lies along x and its b in the plane of x and y, and tensors are listed as xx, yy, zz, yz, xz and xy. The elastic dipole is minus the formation energy's slope in the strain, with the atoms' chemical potentials fixed. The relaxation volume is that energy's slope in the pressure, where 1 Å³ is 6.24 meV/GPa. It's the crystal's change of volume at a fixed number of sites. An atom's listed neighbours are only its nearest, and may leave out bonds that are over about a tenth longer. So these volumes and the series leave out the new site that a vacancy's atom may take elsewhere, which its formation volume and enthalpy would include. A charged defect's values depend on where its electrons go, and have the Fermi level tied to the valence band's top unless they name the conduction band. Where a strain splits either edge, dipoles and slopes take its mean, while the series takes the highest valence state and the lowest conduction one. Under biaxial strain the crystal is a film on the named plane with a free face, and under uniaxial stress a bar along the named direction with free sides, both by linear elasticity. Slopes are for the printed orientation under each equivalent plane or direction. The series takes at each sign the one that lowers the energy most, as if the defect could turn. Each charge is oriented and turned by itself, so the difference of two charges' printed slopes needn't be a level's. The values hold only for the printed form and its copies under the host's symmetry. Any form on an unlike site or along an unlike bond wasn't strained, though it can lie close in energy and have slopes of the other sign.", "notes": ["By the search it can also take the charge 0 and +1, at which it wasn't strained.", "All the methods share a supercell and k-point that needn't have the host's symmetry. Where an unpaired electron has nearly equal orbitals to choose from, that can pick one or turn the dipole."], "host_crystal": {"space_group": "P4_2/mnm", "a_b_c_Å": {"HSE06": [4.755, 4.755, 3.188], "DD-r²SCAN": [4.721, 4.721, 3.172], "r²SCAN": [4.76, 4.76, 3.201]}, "volume_per_atom_Å3": {"HSE06": 12.01, "DD-r²SCAN": 11.78, "r²SCAN": 12.08}, "bulk_modulus_GPa": {"HSE06": 206, "DD-r²SCAN": 227, "r²SCAN": 203}, "elastic_constants_in_HSE06_GPa": {"C11": 259, "C12": 173, "C13": 155, "C33": 454, "C44": 101, "C66": 206}, "band_gap_eV": {"HSE06": 2.94, "DD-r²SCAN": 4.32, "r²SCAN": 1.78}, "gap_under_pressure_meV_per_GPa": {"HSE06": 55.0, "DD-r²SCAN": 53.7, "r²SCAN": 53.5, "G₀W₀": 69.0}, "dipole_to_add_per_unit_charge_for_the_conduction_band_in_HSE06_eV": [10.5, 10.5, 15.2, 0.0, 0.0, 0.0]}, "states": [{"charge": -2, "net_spin_μB": 1, "structure_in_HSE06": {"point_group_within_0.04_Å": "1", "in_words": "One Sb has 6 O at 1.88 to 2.07 Å, and lies on a site of Sn, which in the perfect crystal has 6 neighbours at a mean 2.06 Å. A site of Sn, which in the perfect crystal has 6 neighbours at a mean 2.06 Å, is empty, with 6 O at 2.11 to 2.28 Å from its middle. The host's other largest moves are O by 0.31 Å. The largest moments, in μB, are 0.86 on O.", "nearest_atoms_Å": ["Sb 0.00 0.00 1.55", "O -0.95 0.97 0.25", "O 0.96 -0.97 0.25", "O -1.44 -1.43 1.66", "O 1.44 1.41 1.66", "O -0.90 0.90 3.18", "O 0.90 -0.91 3.18", "O 1.53 1.46 -1.57", "O -1.49 -1.51 -1.55", "O -0.95 0.99 -3.26", "O 0.83 -1.15 -3.32"]}, "Bader_charges_and_volumes_in_HSE06": "Sb +3.13 e and 8.9 Å³; the perfect host's O -1.32 e and 13.1 Å³; the perfect host's Sn +2.64 e and 9.8 Å³", "elastic_dipole_eV": {"HSE06": [7.8, 6.7, 2.7, -2.0, 1.3, -2.4], "DD-r²SCAN": [7.7, 6.5, 2.0, -2.1, 1.3, -3.3], "r²SCAN": [6.6, 5.3, 1.8, -2.0, 1.2, -1.8]}, "relaxation_volume_Å3": {"HSE06": 5.1, "DD-r²SCAN": 4.4, "r²SCAN": 4.1}, "relaxation_volume_with_the_Fermi_level_at_the_conduction_band_Å3": {"HSE06": -12.6, "DD-r²SCAN": -12.9, "r²SCAN": -13.0}, "slopes_of_the_formation_energy": {"meV_per_%_of_biaxial_strain": {"(0 0 1)": {"HSE06": -127, "DD-r²SCAN": -129, "r²SCAN": -107}}, "meV_per_%_of_strain_under_uniaxial_stress": {"[1 0 0]": {"HSE06": -35, "DD-r²SCAN": -35, "r²SCAN": -32}, "[0 1 0]": {"HSE06": -18, "DD-r²SCAN": -16, "r²SCAN": -11}}}}, {"charge": -3, "net_spin_μB": 0, "structure_in_HSE06": {"point_group_within_0.1_Å": "mm2", "in_words": "One Sb has 6 O at 1.88 to 2.06 Å, and lies on a site of Sn, which in the perfect crystal has 6 neighbours at a mean 2.06 Å. A site of Sn, which in the perfect crystal has 6 neighbours at a mean 2.06 Å, is empty, with 6 O at 2.13 to 2.27 Å from its middle.", "nearest_atoms_Å": ["Sb 0.00 0.00 1.56", "O 0.96 -0.97 0.26", "O -0.96 0.97 0.26", "O -1.44 -1.42 1.66", "O 1.44 1.42 1.66", "O -0.89 0.90 3.19", "O 0.90 -0.90 3.19", "O 1.51 1.50 -1.55", "O -1.51 -1.50 -1.55", "O -0.98 1.00 -3.29", "O 0.98 -1.00 -3.29"]}, "Bader_charges_and_volumes_in_HSE06": "Sb +3.13 e and 8.9 Å³", "elastic_dipole_eV": {"HSE06": [8.7, 8.7, 5.7, 0.0, 0.0, 0.0], "DD-r²SCAN": [8.6, 8.6, 5.2, 0.0, 0.0, -0.7], "r²SCAN": [8.0, 8.0, 4.7, 0.0, 0.0, 0.0]}, "relaxation_volume_Å3": {"HSE06": 6.4, "DD-r²SCAN": 5.6, "r²SCAN": 5.8}, "relaxation_volume_with_the_Fermi_level_at_the_conduction_band_Å3": {"HSE06": -20.1, "DD-r²SCAN": -20.2, "r²SCAN": -19.9}, "slopes_of_the_formation_energy": {"meV_per_%_of_biaxial_strain": {"(0 0 1)": {"HSE06": -135, "DD-r²SCAN": -137, "r²SCAN": -127}}, "meV_per_%_of_strain_under_uniaxial_stress": {"[1 0 0], [0 1 0]": {"HSE06": -28, "DD-r²SCAN": -27, "r²SCAN": -25}}}}], "levels": [{"transition": "(-2/-3)", "above_the_valence_band_eV": {"HSE06": 2.12, "DD-r²SCAN": 2.84, "r²SCAN": 1.25}, "growth_of_its_distance_from_the_valence_band_meV_per_GPa": {"HSE06": 8, "DD-r²SCAN": 8, "r²SCAN": 11}, "growth_of_its_distance_from_the_conduction_band_meV_per_GPa": {"HSE06": 47, "DD-r²SCAN": 46, "r²SCAN": 43}}], "agreement_of_the_methods": "Each of the defect's volumes and slopes has 3 methods. Of the 11 that aren't close to zero, they agree on every sign, and their range is a median 10% of the largest size. They agree on the order of the charges' volumes.", "series_in_HSE06": {"hydrostatic_pressure": {"volume_change_%": [-1.5, 0.0, 1.5], "pressure_GPa": [3.22, 0.0, -2.96], "band_gap_eV": [3.117, 2.944, 2.778], "charge_-2": {"change_in_formation_energy_meV": [82, 0, -109], "mean_distance_from_Sb_to_its_6_nearest_O_Å": [1.982, 1.991, 1.999], "mean_distance_from_an_empty_site_of_Sn_to_its_neighbours_Å": [2.173, 2.204, 2.233]}, "charge_-3": {"change_in_formation_energy_meV": [105, 0, -131], "mean_distance_from_Sb_to_its_6_nearest_O_Å": [1.981, 1.99, 1.998], "mean_distance_from_an_empty_site_of_Sn_to_its_neighbours_Å": [2.179, 2.208, 2.238]}, "(-2/-3)_above_the_valence_band_eV": [2.14, 2.118, 2.096]}, "biaxial_strain_on_(0 0 1)": {"strain_%": [-2.0, -1.0, 0.0, 1.0, 2.0], "stress_GPa": [-6.99, -3.38, 0.0, 3.14, 6.02], "volume_change_per_unit_strain": 1.32, "band_gap_eV": [3.184, 3.058, 2.944, 2.844, 2.76], "rise_of_the_valence_top_beyond_its_mean_slope_meV": [-8, -2, 0, -2, -9], "charge_-2": {"change_in_formation_energy_meV": [187, 112, 0, -140, -303], "mean_distance_from_Sb_to_its_6_nearest_O_Å": [1.973, 1.982, 1.991, 1.999, 2.009], "mean_distance_from_an_empty_site_of_Sn_to_its_neighbours_Å": [2.164, 2.184, 2.204, 2.222, 2.24]}, "charge_-3": {"change_in_formation_energy_meV": [215, 122, 0, -149, -316], "mean_distance_from_Sb_to_its_6_nearest_O_Å": [1.972, 1.981, 1.99, 1.999, 2.008], "mean_distance_from_an_empty_site_of_Sn_to_its_neighbours_Å": [2.167, 2.188, 2.208, 2.228, 2.245]}, "(-2/-3)_above_the_valence_band_eV": [2.146, 2.128, 2.118, 2.108, 2.104]}, "uniaxial_stress_along_[1 0 0]_unless_another_is_named": {"strain_%": [-1.0, 0.0, 1.0], "stress_GPa": [-1.34, 0.0, 1.36], "volume_change_per_unit_strain": 0.27, "band_gap_eV": [2.968, 2.944, 2.923], "charge_-2": {"direction": ["[0 1 0]", null, "[1 0 0]"], "change_in_formation_energy_meV": [19, 0, -33], "mean_distance_from_Sb_to_its_6_nearest_O_Å": [1.989, 1.991, 1.993], "mean_distance_from_an_empty_site_of_Sn_to_its_neighbours_Å": [2.2, 2.204, 2.208]}, "charge_-3": {"change_in_formation_energy_meV": [32, 0, -24], "mean_distance_from_Sb_to_its_6_nearest_O_Å": [1.988, 1.99, 1.992], "mean_distance_from_an_empty_site_of_Sn_to_its_neighbours_Å": [2.204, 2.208, 2.213]}, "(-2/-3)_above_the_valence_band_eV": [2.131, 2.118, 2.126]}}, "run_times": ["HSE06 relaxation and search for lower states of the perfect supercell, in the DFT code (120 atoms): 27 s on one H200.", "HSE06 relaxation and search for lower states, in the DFT code, 2 runs (119 atoms): 25 to 36 s each on one H100.", "HSE06 relaxations and searches for lower states under strain of the perfect supercell, in the DFT code, 3 runs (120 atoms): 38 to 43 s each on one H200.", "HSE06 relaxations and searches for lower states under strain of the perfect supercell, in the DFT code (120 atoms): 67 s on one H100.", "HSE06 relaxations and searches for lower states under strain, in the DFT code, 2 runs (119 atoms): 148 to 236 s each on one H100.", "DD-r²SCAN relaxation and search for lower states of the perfect supercell, in the DFT code (120 atoms): 31 s on one H200.", "DD-r²SCAN relaxation and search for lower states, in the DFT code, 2 runs (119 atoms): 32 to 45 s each on one H100.", "r²SCAN relaxation and search for lower states of the perfect supercell, in the DFT code (120 atoms): 69 s on 8 vCPUs (AMD EPYC).", "r²SCAN relaxation and search for lower states, in the DFT code, 2 runs (119 atoms): 137 to 285 s each on 8 vCPUs (AMD EPYC 9755)."]}